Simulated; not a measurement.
{"formula": "Zr5As3S", "space_group": "P6_3/mcm", "property": "Bader charges", "method": {"name": "r²SCAN, with Bader's analysis of the density", "program": "our DFT code", "known_error": "In our tests on over 100 crystals, our DFT code's and VASP's mean charges of an element differed by 0.01 e in the median, and by about 0.3 e at most, in perchlorates, where our DFT code's match a calculation with all the electrons."}, "notes": ["Sites are numbered by element in the order of the structure's list, and are given only where an element's atoms differ by 0.05 e or more.", "A Bader charge is not an oxidation state: in a salt it's usually smaller, and in an alloy it also counts how the atoms share the space.", "Our own script averages the atoms' charges, and gives any maximum of the density on a bond between two like atoms of a non-metal or metalloid to those atoms.", "Electrons between the atoms, as in an electride, count as an atom's unless the density has a maximum there."], "structure": {"cell": {"a": 8.048, "c": 5.948}, "sites": [["Zr", "4d", "1/3", "2/3", 0], ["Zr", "6g", 0.2597, 0, 0.25], ["As", "6g", 0.6049, 0, 0.25], ["S", "2b", 0, 0, 0]], "relaxed_in": "r²SCAN", "starting_structure": "a guess, made by putting other elements into another crystal's structure, and relaxing or resizing it with learned potentials"}, "values": {"mean_charges_e": {"Zr": 1.31, "As": -1.71, "S": -1.46}, "charges_of_unlike_sites_e": {"Zr1": 1.12, "Zr2": 1.45}, "mean_basin_volumes_Å3": {"Zr": 15.2, "As": 24.2, "S": 18.3}}, "ground_state": {"method": "r²SCAN", "program": "our DFT code", "energy_above_hull_meV_per_atom": 98, "magnetic_order": "none"}, "run_times": {"this_property": ["Our DFT code, r²SCAN single point with Bader charges (18 atoms, 324 k-points): 81 s on 4 vCPUs (Intel Xeon)."]}}